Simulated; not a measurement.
{"reaction": "MoO2(acac)2 + CO → MoO(acac)2 + CO2", "what": "Abstraction in the gas: CO takes O from Mo.", "abbreviations": {"acac": "acetylacetonate, C5H7O2"}, "about": "One reaction of two uncharged molecules in the gas. The first is a precursor for atomic layer or chemical vapour deposition, a fragment of one or the product of its earlier exchanges, and the other a co-reactant, etchant, by-product or radical that it may meet. Such reactions run where doses overlap, and are only analogues of those on a surface. The reaction was listed by rule, so the same pair may react faster in another way, and its molecules may never have been made. Each is taken as a monomer, though some, such as BH3 and many of Al's, dimerise. Formulas show which atoms are joined, and no multiple bonds.", "method": {"program": "PySCF 2.15.1, in Gaussian basis sets with density fitting. Elements beyond Kr have scalar-relativistic core potentials, and lighter ones no relativity.", "search": "The learned potential OrbMol-v2 searched each molecule's shapes, conformers and spins. It sought the path from random guesses with the bonds half made, and by drawing the free molecules together, and followed each saddle down on both sides. Isomers of one complex are taken to interconvert freely.", "structures": "The lowest few forms of each molecule and the lowest path's saddles were relaxed in ωB97X-D3(BJ), in def2-TZVP with def2-SVP on C and H. So were that path's intermediates, and the reactants' complex and the deepest one where the potential binds them by over 34 kJ/mol, in one whole spin. That functional also gave the harmonic vibrations (by finite differences), the dipoles, the Mayer bond orders and the Hirshfeld charges, whose free atoms are spherical, spin-restricted Hartree–Fock ones.", "energies": "Single points on those structures in def2-TZVPD, with no counterpoise correction. ωB97M-V is the main method, and each molecule has the spin that is lowest in it. Open shells are unrestricted, and so is a singlet saddle, pair's complex or molecule with a partly filled d shell, where ωB97X-D3(BJ) finds that lower. Those states were tested for stability only in that functional, from which the others start. The d⁰ molecules of Cr, Ru and Os were tested too, unless a doubt says otherwise, but are taken as open shells only where all four functionals prefer that by 8 kJ/mol or more, since exact exchange favours it. Other singlet molecules are restricted and untested. r²SCAN has no exact exchange, and usually puts barriers too low. Spin–orbit coupling is left out, but for the levels of free O, OH and halogen atoms, which are from separate first-order PBE0 runs in our DFT code.", "thermal_terms": "Ideal gases at 1 bar, of rigid rotors with unscaled harmonic vibrations, each in one conformer. The entropy of modes under about 100 cm⁻¹ is damped by Grimme's formula. All the methods share these terms.", "rates": "Transition-state theory from the free reactants over each saddle, with Eckart's tunnelling. That is in series with their meeting, as hard spheres 5 Å across, and with the products' parting, by detailed balance with such a meeting (or for a single product, with its falling apart at kT/h). They're forward rates, in the limit of high pressure, with any complex in a steady state. An error of 10 kJ/mol changes one eightfold at 300 °C. The shared entropies' error can be tenfold too, and isn't in the spread."}, "known_errors": ["Against measurements on small molecules, ωB97M-V missed three of our five marks. Its reaction enthalpies are off by 7 kJ/mol on average (8%) in 27 cases with no transition metal, which passed, and by 20 (24%) in 14 with one, which missed. Its 16 rates of abstraction are off threefold on average, which passed. Its 12 other rates are off twentyfold, and their changes between like cases by 106%, which missed. The worst are its only two of transition metals: Ti(NMe2)4 with NH3 is ten million times too slow, for no known reason, and Fe(CO)4 with H2, which changes spin, 20,000 times too fast. Its 20 activation energies are off by 7 kJ/mol (42%), which missed. In that order CCSD(T), which lacks that Ti case, is off by 6%, 16%, elevenfold, eightfold and 21%. Four more cases have no calculated rate. Nearly all the rates are of silanes and germanes, and none is of Mo, W, Ru, Rh or Ir, nor of an exchange between centres, a silylation, an addition to an oxo or a transfer of O.", "In 47 random cases with a rate, most of them small, a separate search from other random starts gave one over ten times higher in 1 (2%), by 300,000 times, and over ten times lower in 2.", "DFT refines only the potential's lowest saddle for a stage, unless that fails. "], "molecules": {"MoO2(acac)2": {"spin": "singlet", "reacting_bonds": ["Mo–O 1.67 Å, order 2.04"], "charges_e": ["Mo +0.93"], "dipole_D": 7.13, "symmetry_number": 2}, "CO": {"spin": "singlet", "dipole_D": 0.09, "symmetry_number": 1}, "MoO(acac)2": {"spin": "singlet", "charges_e": ["Mo +0.67"], "dipole_D": 3.52, "symmetry_number": 2}, "CO2": {"spin": "singlet", "reacting_bonds": ["C–O 1.16 Å, order 2.11"], "charges_e": ["C +0.35"], "dipole_D": 0.0, "symmetry_number": 2}}, "reaction_enthalpy_at_298_K_kJ_mol": {"ωB97M-V": -42.2, "PW6B95-D3(BJ)": -38.4, "PBE0-D3(BJ)": -40.8, "r²SCAN-D4": 20.8, "range": "63.0 kJ/mol, 177% of their mean size", "signs": "differ"}, "of_which_zero_point_kJ_mol": 8.1, "reaction_entropy_at_298_K_J_mol_K": -1.7, "ωB97M-V_reaction_free_energy_at_1_bar_kJ_mol": {"100 °C": -41.6, "200 °C": -41.2, "300 °C": -40.7, "400 °C": -40.2}, "paths": [{"whole_spin": "singlet", "tries": 200, "path": "The lowest that one search found. A lower one may exist.", "another_search": "Those tries were in two searches, and the other's path is 1.7 powers of ten slower at 300 °C in ωB97M-V.", "stages": [{"saddle_between": "the reactants' complex and the products' complex, by descents in DFT", "imaginary_mode_cm-1": "1079i", "enthalpy_over_the_free_reactants_at_298_K_kJ_mol": {"ωB97M-V": 131.6, "PW6B95-D3(BJ)": 113.0, "PBE0-D3(BJ)": 100.4, "r²SCAN-D4": 83.9, "range": "47.7 kJ/mol, 44% of their mean size", "signs": "agree"}, "of_which_zero_point_kJ_mol": 1.4, "entropy_at_298_K_J_mol_K": -147.2, "parting": ["Mo–O 1.81 Å, order 1.25"], "forming": ["C–O 1.67 Å, order 0.51"], "other_bonds_between_the_two": ["Mo–C 3.07 Å, order 0.19"], "charge_on_the_first_reactants_atoms_e": 0.05, "spin_on_them": -0.35, "structure_Å": "Mo 0.00 0.00 0.00; C -0.94 -4.21 -0.03; H -0.40 -4.40 0.90; H -0.80 -5.05 -0.72; H -2.01 -4.11 0.23; C -0.46 -2.91 -0.62; O -0.63 -1.89 0.15; C 0.12 -2.86 -1.88; H 0.21 -3.79 -2.44; C 0.56 -1.67 -2.51; C 1.09 -1.72 -3.91; H 0.51 -1.03 -4.54; H 2.13 -1.35 -3.90; H 1.07 -2.73 -4.34; O 0.53 -0.52 -1.98; C 2.86 3.20 0.24; H 2.84 3.55 -0.80; H 2.12 3.80 0.79; H 3.85 3.35 0.67; C 2.44 1.75 0.28; O 1.29 1.52 -0.26; C 3.26 0.78 0.83; H 4.20 1.10 1.28; C 2.99 -0.61 0.76; C 4.00 -1.59 1.31; H 4.10 -2.44 0.62; H 3.61 -1.97 2.26; H 4.98 -1.13 1.49; O 1.95 -1.10 0.25; O -1.41 0.77 -0.40; O 0.12 0.15 1.80; C 0.06 -1.15 2.85; O 0.92 -1.28 3.61"}]}], "rates": {"°C": [100, 200, 300, 400], "log10_rate_constant_cm3_per_molecule_and_s": {"ωB97M-V": [-32.2, -28.4, -25.8, -23.9], "PW6B95-D3(BJ)": [-29.6, -26.3, -24.1, -22.5], "PBE0-D3(BJ)": [-27.9, -24.9, -22.9, -21.5], "r²SCAN-D4": [-25.6, -23.1, -21.4, -20.2], "range": [6.6, 5.3, 4.4, 3.7]}, "ωB97M-V_log10_chance_per_collision": [-22.9, -19.0, -16.5, -14.7], "ωB97M-V_limited_at_300_°C_by": "a saddle", "ωB97M-V_tunnelling_factor_at_the_highest_saddle": [2.3, 1.6, 1.4, 1.3]}, "doubts": ["Some of these results are doubtful; see the notes after them."], "notes_on_the_results": {"doubts": ["The singlet saddle mixes spins (⟨S²⟩ is 0.36 in ωB97M-V, for 0), so one determinant describes it poorly, and nothing was projected out."]}, "run_times": ["search over shapes, conformers and spins, with the learned potential OrbMol-v2, 2 runs (30 to 31 atoms): 189 to 285 s each on 16 vCPUs (AMD EPYC).", "ωB97X-D3(BJ) relaxations and vibrations, and single points in four functionals, in PySCF (31 atoms): 3,719 s on 32 vCPUs (AMD EPYC).", "search over shapes, conformers and spins, with the learned potential OrbMol-v2, 2 runs (2 to 3 atoms): 16 s each on 4 vCPUs (AMD EPYC).", "ωB97X-D3(BJ) relaxations and vibrations, and single points in four functionals, in PySCF, 2 runs (2 to 3 atoms): 20 to 24 s each on 4 vCPUs (AMD EPYC).", "ωB97X-D3(BJ) relaxations and vibrations, and single points in four functionals, in PySCF (30 atoms): 9,639 s on 16 vCPUs (AMD EPYC).", "search for a reaction's path, with the learned potential OrbMol-v2, 2 runs (33 atoms): 1,609 to 1,725 s each on 16 vCPUs (AMD EPYC).", "ωB97X-D3(BJ) saddle search and vibrations, and single points in four functionals, in PySCF, 2 runs (33 atoms): 6,204 to 26,697 s each on 32 vCPUs (AMD EPYC, Intel Xeon)."]}